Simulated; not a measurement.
{"formula": "Mg4Pd7Si6", "space_group": "Im-3m", "property": "Bader charges", "method": {"name": "r²SCAN, with Bader's analysis of the density", "program": "our DFT code", "known_error": "In our tests on over 100 crystals, our DFT code's and VASP's mean charges of an element differed by 0.01 e in the median, and by about 0.3 e at most, in perchlorates, where our DFT code's match a calculation with all the electrons."}, "notes": ["Sites are numbered by element in the order of the structure's list, and are given only where an element's atoms differ by 0.05 e or more.", "A Bader charge is not an oxidation state: in a salt it's usually smaller, and in an alloy it also counts how the atoms share the space.", "Our own script averages the atoms' charges, and gives any maximum of the density on a bond between two like atoms of a non-metal or metalloid to those atoms.", "Electrons between the atoms, as in an electride, count as an atom's unless the density has a maximum there."], "structure": {"cell": {"a": 8.049}, "sites": [["Mg", "8c", 0.25, 0.25, 0.25], ["Pd", "2a", 0, 0, 0], ["Pd", "12d", 0.25, 0, 0.5], ["Si", "12e", 0.3193, 0, 0]], "relaxed_in": "r²SCAN", "starting_structure": "a guess, made by putting other elements into another crystal's structure, and relaxing or resizing it with learned potentials"}, "values": {"mean_charges_e": {"Mg": 1.64, "Pd": -1.03, "Si": 0.1}, "charges_of_unlike_sites_e": {"Pd1": -0.77, "Pd2": -1.07}, "mean_basin_volumes_Å3": {"Mg": 5.7, "Pd": 19.8, "Si": 16.6}}, "ground_state": {"method": "r²SCAN", "program": "our DFT code", "energy_above_hull_meV_per_atom": 0, "magnetic_order": "none"}, "run_times": {"this_property": ["Our DFT code, r²SCAN single point with Bader charges (17 atoms, 7×7×7 k-mesh): 27 s on 4 vCPUs (AMD EPYC)."]}}